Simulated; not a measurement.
{"material": "Fm-3m TiC(100) on Ibam SiSe₂(010)", "family": "metals on semiconductors and insulators", "design": {"substrate": "SiSe2", "film": "TiC", "fit": 1}, "method": "One abrupt interface between two stoichiometric slabs in vacuum, at 0 K, with the film strained to the substrate. Indices are on the axes of each space group's standard setting. Each crystal was relaxed beforehand in r²SCAN+rVV10 in VASP. The learned potential PET-MAD ranked its faces and endings, and with D3 chose the arrangement, and but for magnetic metals and some other magnets set the film's thinning and inner displacements and each slab's far face, which DFT holds as they are. r²SCAN+rVV10 in our DFT code (PAW, 480 eV, dipole correction) relaxed up to 6 Å on each side of the interface, and the same atoms of each slab alone, for up to three pairs of endings. The values are those of the pair with the highest work of separation less the cost of its two cuts, which is the potential's less what the bare slabs gain in DFT. Band edges are those of the unstrained bulk crystals in HSE06, plus any spin–orbit shift from r²SCAN in VASP, lined up by the atoms' potentials in each slab's middle, and followed to the interface along any field there.", "check_against_measurements": {"summary": "The barriers were compared with published measurements on 249 pairs, whatever face was measured and with a pair's two barriers related by its measured gap, and were 0.45 eV off for electrons and 0.53 for holes (root mean square), with the largest misses on wide gaps. Their differences between two substrates under one metal beat predicting none, though for electrons only narrowly without the gaps of over 5 eV, but those between two metals on one substrate didn't: they were 0.44 eV off against 0.38, though 70% of those measured at 0.2 eV or more had the right sign. The works were compared with those of 62 pairs, mostly from liquid drops on ceramics or glass and then raised by 28% (the median by which the solid metals' calculated surface energies exceed their liquids' measured surface tensions), and were 0.76 J/m² too high on average, most of all on nitrides, SiC and diamond, and their differences were worse than predicting none (1.04 against 0.54 J/m²). The dipole is unchecked. Where two metals' barriers were calculated to differ by 0.65 eV or more, the measured difference was typically a third of that, so a ranking of metals is the calculation's, and may not hold in real contacts. The 25 electron barriers that were calculated at 0.6 eV or less, with 1.5 eV or more for holes, were 0.5 eV too low on average. About a fifth of the library was added after this comparison: most of its magnets, ordered alloys and semimetals, every crystal of over 24 atoms, and those with Pr, Nd or a noble gas. Eleven electron barriers with those metals, seven of them Cr's, were then 0.77 eV off, or 0.43 without Cr on BN, which was 2.2 eV too low. Three more were stopped unfinished.", "properties": {"electron barrier": {"bar": "missed, with an error in a change of substrate of 0.63 eV, against a bar of 0.40 and 1.31 for predicting no change", "least_change_taken_as_resolved": "0.65 eV"}, "hole barrier": {"bar": "missed, with an error in a change of substrate of 0.80 eV, against a bar of 0.40 and 1.71 for predicting no change", "least_change_taken_as_resolved": "0.8 eV"}}, "failed": {"a barrier's change between two metals on one substrate": "an error of 0.44 eV, against a bar of 0.40 and 0.38 for predicting no change", "work of separation": "an error in a change of 1.04 J/m², against a bar of 0.45 and 0.54 for predicting no change"}}, "warnings": ["Nothing tests how far the two crystals would react in time, or whether this interface could be grown. Other faces, endings or oxygen contents can give very different values."], "caution": "Some of these results are doubtful; see the notes after them.", "substrate": {"formula": "SiSe2", "space_group": "Ibam", "lattice_lengths_A": [6.008, 9.642, 5.851], "face": "(010)", "cells_in_the_ending": 1, "outer_planes_before_relaxing": "Se₂, Si₂ at 1.2 Å, Se₂ at 2.4 Å", "on_the_relaxed_bare_face": "each element's outermost atom lies at a depth of 0.0 Å for Se and 1.2 Å for Si", "hse06_gap_eV": 2.66, "r2scan_rvv10_gap_without_spin_orbit_coupling_eV": 2.04, "spin_orbit_coupling_included": true, "bare_ionisation_energy_eV": 6.22, "bare_electron_affinity_eV": 3.56}, "film": {"formula": "TiC", "space_group": "Fm-3m", "lattice_lengths_A": [4.326, 4.326, 4.326], "face": "(100)", "cells_in_the_ending": 1, "outer_planes_before_relaxing": "TiC, TiC at 2.2 Å", "on_the_relaxed_bare_face": "each element's outermost atom lies at a depth of 0.0 Å for C and 0.1 Å for Ti", "note": "The lattice lengths are the unstrained crystal's, and the bare levels the strained film's.", "bare_work_function_eV": 4.55}, "fit": "4 cells of TiC(100) on 1 of SiSe₂(010), with [01-1] along [001], in 35.1 Å² and 72 atoms; the film is strained by −1.8% and −4.4% in the plane and +1.6% along its normal", "values": {"electron_barrier_eV": 0.44, "hole_barrier_eV": 2.22, "work_of_separation_J_per_m2": 0.37, "shortest_distance_across_A": 2.98, "interface_dipole_eV": 0.55}, "standard_errors": {}, "definitions": {"electron_barrier_eV": "The substrate's conduction edge less the Fermi level.", "hole_barrier_eV": "The Fermi level less the substrate's valence edge.", "work_of_separation_J_per_m2": "The energy to part the interface into two relaxed slabs, with the film still strained.", "shortest_distance_across_A": "The shortest distance between an atom of the substrate and one of the film.", "interface_dipole_eV": "How far joining raises the film's levels against the substrate's, from where a common vacuum level puts them."}, "search": ["the learned potential PET-MAD, with D3's dispersion, relaxed 32 placings, and has a work of separation of 0.44 J/m² for this one", "SiSe₂ ends, before relaxing and in one cell of its face, in Se₂, Si₂ at 1.2 Å, Se₂ at 2.4 Å", "TiC ends, before relaxing and in one cell of its face, in TiC, TiC at 2.2 Å"], "other_endings": [], "bonding": "shortest distance across 2.98 Å (Ti–Se, the film's atom first); contacts within 1.17 times their covalent radii and 0.7 Å of both atoms' shortest: Ti–Se 5.7 per nm² at 2.98–2.99 Å", "structure": {"cell_A": [[5.851, 0.0, 0.0], [0.0, 6.008, 0.0], [0.0, 0.0, 44.8]], "symbols": "Se Se Si Si Se Se Se Se Si Si Se Se Se Se Si Si Se Se Se Se Si Si Se Se Ti C Ti C Ti C Ti C Ti C Ti C Ti C Ti C Ti C Ti C Ti C Ti C Ti C Ti C Ti C Ti C Ti C Ti C Ti C Ti C Ti C Ti C Ti C Ti C", "substrate_atoms": 24, "positions_from_the_learned_potential_A": [[5.85, 4.27, 7.09], [2.92, 1.77, 7.08], [4.39, 3.01, 8.31], [1.46, 3.01, 8.31], [5.85, 1.74, 9.51], [2.92, 4.28, 9.52], [2.93, 1.28, 11.97], [0.0, 4.73, 11.97], [1.46, 0.0, 13.17], [4.39, 0.0, 13.17], [2.93, 4.73, 14.36], [0.0, 1.28, 14.36], [0.0, 4.29, 16.79], [2.93, 1.72, 16.79], [4.39, 3.0, 17.99], [1.46, 3.0, 17.99], [0.0, 1.72, 19.19], [2.93, 4.29, 19.19], [2.93, 1.27, 21.55], [0.0, 4.72, 21.55], [1.46, 6.0, 22.75], [4.39, 6.0, 22.75], [2.93, 4.64, 23.9], [0.0, 1.35, 23.9], [4.4, 6.0, 37.61], [2.93, 1.49, 37.72], [2.93, 1.49, 35.48], [4.39, 6.0, 35.51], [4.4, 6.0, 33.31], [2.93, 1.49, 33.32], [2.93, 1.49, 31.13], [4.39, 6.0, 31.12], [4.39, 6.0, 28.95], [2.93, 1.5, 28.94], [2.93, 1.5, 26.86], [4.39, 6.0, 26.76], [1.47, 6.0, 37.61], [0.01, 1.49, 37.72], [0.01, 1.49, 35.48], [1.47, 6.0, 35.51], [1.47, 6.0, 33.31], [0.01, 1.49, 33.32], [0.01, 1.49, 31.13], [1.47, 6.0, 31.12], [1.47, 6.0, 28.95], [0.01, 1.5, 28.93], [0.01, 1.49, 26.77], [1.47, 6.0, 26.76], [4.4, 3.0, 37.61], [2.93, 4.5, 37.72], [2.93, 4.5, 35.48], [4.39, 2.99, 35.51], [4.4, 3.0, 33.31], [2.93, 4.5, 33.32], [2.93, 4.5, 31.13], [4.39, 3.0, 31.12], [4.39, 3.0, 28.95], [2.93, 4.5, 28.93], [2.93, 4.51, 26.77], [4.39, 3.0, 26.72], [1.47, 3.0, 37.61], [0.01, 4.5, 37.72], [0.01, 4.5, 35.48], [1.47, 2.99, 35.51], [1.47, 3.0, 33.31], [0.01, 4.5, 33.32], [0.01, 4.5, 31.13], [1.47, 3.0, 31.12], [1.47, 3.0, 28.95], [0.01, 4.49, 28.94], [0.01, 4.5, 26.86], [1.47, 3.0, 26.72]], "relaxed_positions_A": [[5.85, 4.27, 7.09], [2.92, 1.77, 7.08], [4.39, 3.01, 8.31], [1.46, 3.01, 8.31], [5.85, 1.74, 9.51], [2.92, 4.28, 9.52], [2.93, 1.28, 11.97], [0.0, 4.73, 11.97], [1.46, 0.0, 13.17], [4.39, 0.0, 13.17], [2.93, 4.73, 14.36], [0.0, 1.28, 14.36], [0.0, 4.29, 16.79], [2.93, 1.72, 16.79], [4.39, 3.0, 17.99], [1.46, 3.0, 17.99], [0.0, 1.72, 19.19], [2.93, 4.29, 19.19], [2.93, 1.29, 21.53], [0.0, 4.71, 21.52], [1.47, 6.0, 22.7], [4.39, 6.0, 22.7], [2.93, 4.65, 23.83], [0.0, 1.35, 23.83], [4.39, 6.0, 37.64], [2.93, 1.5, 37.76], [2.93, 1.5, 35.52], [4.39, 6.0, 35.54], [4.39, 6.0, 33.35], [2.93, 1.49, 33.36], [2.93, 1.5, 31.17], [4.39, 6.0, 31.15], [4.39, 6.0, 28.99], [2.93, 1.5, 28.95], [2.93, 1.5, 26.86], [4.39, 6.0, 26.75], [1.47, 6.0, 37.64], [0.01, 1.5, 37.76], [0.01, 1.5, 35.52], [1.47, 6.0, 35.54], [1.47, 6.0, 33.35], [0.01, 1.49, 33.36], [0.01, 1.49, 31.16], [1.47, 6.0, 31.15], [1.47, 6.0, 28.99], [0.01, 1.5, 28.96], [0.01, 1.49, 26.81], [1.47, 6.0, 26.75], [4.39, 3.0, 37.64], [2.93, 4.5, 37.76], [2.93, 4.5, 35.52], [4.39, 3.0, 35.54], [4.39, 3.0, 33.35], [2.93, 4.5, 33.36], [2.93, 4.5, 31.16], [4.39, 3.0, 31.15], [4.39, 3.0, 28.99], [2.93, 4.5, 28.96], [2.93, 4.51, 26.81], [4.39, 3.0, 26.72], [1.47, 3.0, 37.64], [0.01, 4.5, 37.76], [0.01, 4.5, 35.52], [1.47, 3.0, 35.54], [1.47, 3.0, 33.35], [0.01, 4.5, 33.36], [0.01, 4.5, 31.17], [1.47, 3.0, 31.15], [1.47, 3.0, 28.99], [0.01, 4.5, 28.95], [0.01, 4.5, 26.86], [1.47, 3.0, 26.72]], "largest_force_eV_per_A": 0.023}, "notes_on_the_results": {"known_limit": "Against measurements of liquid metals on crystals with a gap, this method's works of separation did worse than predicting no change. They are those of ideal, clean faces, and can be many times the measured ones, above all on diamond, SiC and nitrides. Our DFT code often warns that a k-mesh, which is shifted off Γ, lacks the crystal's symmetry. For 107 bulk crystals with that warning, the HSE06 gaps were within 0.1 eV of VASP's. Its effect on the slabs is untested. "}, "run_times": ["structure search with the learned potential PET-MAD and D3 (72 atoms): 125 s on 16 vCPUs (AMD EPYC).", "r²SCAN+rVV10 potentials and edges of a bulk crystal in our DFT code (6 atoms): 6 s on 16 vCPUs (AMD EPYC).", "HSE06 band edges of a bulk crystal in our DFT code (6 atoms): 11 s on 16 vCPUs (AMD EPYC).", "r²SCAN+rVV10 relaxation of a slab in our DFT code, 3 runs (24 to 72 atoms): 19 to 174 s each on 16 vCPUs (AMD EPYC).", "r²SCAN+rVV10 single point of a slab in our DFT code, 3 runs (24 to 72 atoms): 25 to 134 s each on 16 vCPUs (AMD EPYC)."]}